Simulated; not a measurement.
{"step": "MoOCl4* → MoOCl3* + Cl*", "face": "β-Mo₂N(001)", "method": "r²SCAN+rVV10 single points in two plane-wave PAW programs, our DFT code and VASP 6.6.1 (at 600 eV, mostly on its GW or hard potentials, with real-space projectors and from a rough start in RPBE), on a saddle and the minima on its two sides, as rev-vdW-DF2 made them from a learned potential's path. They share the slab of 108 atoms, the k-mesh and the smearing. Both values are without spin, so that they can be compared. rev-vdW-DF2 found no moment at the saddle, though r²SCAN may have a lower, magnetic state. The minima needn't be the lowest states of the reactants and products, and a star marks what is adsorbed. This tests the programs, and says nothing of the functional's own error.", "bonded": {"before": "Mo to 4 Mo; Cl to 1 Mo (×3); O to 1 Mo", "top": "Mo to 4 Mo; Cl to 1 Mo (×3); O to 1 Mo", "after": "Mo to 4 Mo; Cl to 1 Mo (×2); Cl to 2 Mo; O to 1 Mo"}, "top_above_the_minimum_before_it_eV": {"our DFT code": 0.128, "VASP": 0.129, "difference": "0.001 eV, 0.8% of their mean size"}, "top_above_the_minimum_after_it_eV": {"our DFT code": 0.222, "VASP": 0.222, "difference": "0.000 eV, 0.0% of their mean size"}, "run_times": ["r²SCAN+rVV10 single point on a slab in our DFT code, with a search for lower electronic states, 3 runs (114 atoms): 205 to 414 s each on 16 vCPUs (AMD EPYC)."]}